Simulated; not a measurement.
{"formula": "YTa6Sn6", "space_group": "P6/mmm", "property": "plasma frequency and Fermi velocity", "method": {"name": "r²SCAN", "program": "The DFT code and BoltzTraP2 26.3.1", "known_error": "In our tests on 28 metals, its plasma frequencies missed the measured ones by 13% in the median and were mostly too high, most of all in the magnets Fe and FeSn, at 1.7 and 2.6 times the measured."}, "notes": ["BoltzTraP2 interpolated the bands from 180 irreducible k-points. The sums over the Fermi surface are at 300 K, without spin–orbit coupling. The plasma frequency is Drude's, unscreened. All electrons are taken to have one mean free path λ, which isn't calculated. Correlations that make electrons heavier are left out."], "values": {"plasma_frequency_eV": 2.41, "rms_fermi_velocity_1e5_m_per_s": 5.25, "resistivity_times_mean_free_path_1e-16_ohm_m2": 46.9, "lowest_plasma_frequency_eV": 1.7, "highest_plasma_frequency_eV": 2.69, "resistivity_times_mean_free_path_along_best_axis_1e-16_ohm_m2": 38.4, "resistivity_times_mean_free_path_along_worst_axis_1e-16_ohm_m2": 83.9}, "structure": {"cell": {"a": 5.75, "c": 9.586}, "sites": [["Y", "1a", 0, 0, 0], ["Ta", "6i", 0.5, 0, 0.2493], ["Sn", "2c", "1/3", "2/3", 0], ["Sn", "2d", "1/3", "2/3", 0.5], ["Sn", "2e", 0, 0, 0.3294]], "relaxed_in": "r²SCAN", "starting_structure": "a guess, made by putting other elements into another crystal's structure, and relaxing or resizing it with learned potentials"}, "ground_state": {"method": "r²SCAN", "program": "dft", "energy_above_hull_meV_per_atom": 0, "magnetic_order": "none"}, "notes_on_the_results": {"notes": ["The plasma frequency is 2.69 eV in the ab plane and 1.70 along c, with a root mean square of 2.41. On their own k-mesh, these sums have 0.17 states per eV and atom at the Fermi level.", "The resistivity times λ is 38.4 × 10⁻¹⁶ Ω m² in the ab plane and 83.9 along c, with a harmonic mean of 46.9."]}, "run_times": {"this_property": ["r²SCAN single point with band energies (13 atoms, 196 k-points, bands at 30 k-points): 21 s on 4 vCPUs (AMD EPYC).", "r²SCAN single point with band energies, 4 runs (13 atoms, 196 k-points): from 10 s (bands at 76 k-points) to 26 s (bands at 320 k-points) on 16 vCPUs (AMD EPYC), summing to 76 s.", "BoltzTraP2, band interpolation and Boltzmann transport, 3 runs (13 atoms): from 2 s (6 bands, 180 irreducible k-points) to 4 s (7 bands, 76 irreducible k-points) on 4 vCPUs (AMD EPYC), summing to 9 s.", "Together these used 22 vCPU-minutes."]}}